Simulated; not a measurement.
{"series": "Wet etching by F⁻, with 3 further water molecules: Ge–SiH₃, with OH or SiH₃ on the centre", "what_changes": "the number of SiH₃ groups on the centre", "about": "These values are gathered from the members' own records, and the series may have further members that aren't given here. A pair of members is compared in the methods that have both. The methods disagree on it if two put it in opposite orders, each by more than any stated margin, and it's otherwise too close to tell if one is within that margin. Signs are counted likewise. A percentage is null where the mean size is within the margin. Agreement between methods doesn't show that they're right.", "quantities": [{"quantity": "the free-energy barrier at 25 °C, in kJ/mol, as the largest rise from the separate reactants, their complex or an intermediate", "methods_and_checks": ["Each cluster is a free molecule, whose name gives the bond that breaks after a dash, or as atoms 1 and 2 of its SMILES, and one step's rate isn't a film's etch rate. The functionals' values are def2-TZVPD single points by PySCF 2.15.1, in SMD water unless another continuum is named, on B3LYP-D4's structures, which a learned potential proposed, and with B3LYP-D4's vibrations. Any CCSD(T) is Psi4 1.11's DLPNO, with MP2's correction to the basis limit and ωB97M-V's solvation. The separate reactants are the cluster alone, and the etchant with its waters, each at 1 mol/L but for water, which is pure. Every method's barrier is along the path whose top is the lowest found by ωB97M-V, though it may start from a minimum beside that path, and every method's highest free energy is on that same path, which needn't be the lowest by the other methods. These calculations missed their check against measurements. ωB97M-V's barriers are 13 kJ/mol (17%) off on average for molecules in water, and order 49 of 53 clearly different pairs rightly, but its differences are about as far off as the measured ones are large. Against films' etch rates it's 27 kJ/mol (30%) off for Si, Ge and their compounds, and 44 (54%) too low for metals' oxides. It orders only 24 of 35 clear pairs of films rightly, and wrongly makes nitride faster than silica in dilute HF, and Ge slower than Si in H₂O₂."], "members": [{"member": "Ge(OH)₃–SiH₃", "note": "Associative.", "ωB97M-V": 140.9, "PBE0-D3(BJ)": 138.1, "r²SCAN-D4": 134.5, "LC-ωPBE-D3(BJ)": 160.1, "CCSD(T)": 152.6, "ωB97M-V in C-PCM": 125.6}, {"member": "Ge(SiH₃)(OH)₂–SiH₃", "note": "Associative.", "ωB97M-V": 124.6, "PBE0-D3(BJ)": 122.4, "r²SCAN-D4": 118.3, "LC-ωPBE-D3(BJ)": 141.6, "CCSD(T)": 134.3, "ωB97M-V in C-PCM": 113.2}, {"member": "Ge(SiH₃)₂(OH)–SiH₃", "note": "Associative.", "ωB97M-V": 142.2, "PBE0-D3(BJ)": 145.3, "r²SCAN-D4": 140.8, "LC-ωPBE-D3(BJ)": 160.3, "ωB97M-V in C-PCM": 136.0}, {"member": "Ge(SiH₃)₃–SiH₃", "note": "Direct.", "ωB97M-V": 182.5, "PBE0-D3(BJ)": 190.3, "r²SCAN-D4": 185.3, "LC-ωPBE-D3(BJ)": 199.6, "ωB97M-V in C-PCM": 180.9}], "agreement": {"margin": 4.0, "all methods": {"on_each_member's_sign": {"agree": 4, "disagree": 0}, "on_each_pair's_order": {"agree": 5, "disagree": 0, "too_close_to_tell": 1}}, "PBE0-D3(BJ) against ωB97M-V": {"on_each_member's_sign": {"agree": 4, "disagree": 0}, "on_each_pair's_order": {"agree": 5, "disagree": 0, "too_close_to_tell": 1}, "mean_difference": 1.48, "mean_absolute_difference_as_percent_of_the_mean_size": 2.7, "mean_absolute_difference_in_changes_between_members_as_percent_of_their_mean_size": 21.2}, "r²SCAN-D4 against ωB97M-V": {"on_each_member's_sign": {"agree": 4, "disagree": 0}, "on_each_pair's_order": {"agree": 5, "disagree": 0, "too_close_to_tell": 1}, "mean_difference": -2.82, "mean_absolute_difference_as_percent_of_the_mean_size": 2.9, "mean_absolute_difference_in_changes_between_members_as_percent_of_their_mean_size": 18.6}, "LC-ωPBE-D3(BJ) against ωB97M-V": {"on_each_member's_sign": {"agree": 4, "disagree": 0}, "on_each_pair's_order": {"agree": 5, "disagree": 0, "too_close_to_tell": 1}, "mean_difference": 17.9, "mean_absolute_difference_as_percent_of_the_mean_size": 12.1, "mean_absolute_difference_in_changes_between_members_as_percent_of_their_mean_size": 4.3}, "ωB97M-V in C-PCM against ωB97M-V": {"on_each_member's_sign": {"agree": 4, "disagree": 0}, "on_each_pair's_order": {"agree": 5, "disagree": 0, "too_close_to_tell": 1}, "mean_difference": -8.62, "mean_absolute_difference_as_percent_of_the_mean_size": 5.8, "mean_absolute_difference_in_changes_between_members_as_percent_of_their_mean_size": 26.5}, "CCSD(T) against ωB97M-V": {"on_each_member's_sign": {"agree": 2, "disagree": 0}, "on_each_pair's_order": {"agree": 1, "disagree": 0}, "mean_difference": 10.7, "mean_absolute_difference_as_percent_of_the_mean_size": 8.1, "mean_absolute_difference_in_changes_between_members_as_percent_of_their_mean_size": 12.3}}}, {"quantity": "the path's highest free energy above the separate reactants at 25 °C, in kJ/mol", "methods_and_checks": ["Each cluster is a free molecule, whose name gives the bond that breaks after a dash, or as atoms 1 and 2 of its SMILES, and one step's rate isn't a film's etch rate. The functionals' values are def2-TZVPD single points by PySCF 2.15.1, in SMD water unless another continuum is named, on B3LYP-D4's structures, which a learned potential proposed, and with B3LYP-D4's vibrations. Any CCSD(T) is Psi4 1.11's DLPNO, with MP2's correction to the basis limit and ωB97M-V's solvation. The separate reactants are the cluster alone, and the etchant with its waters, each at 1 mol/L but for water, which is pure. Every method's barrier is along the path whose top is the lowest found by ωB97M-V, though it may start from a minimum beside that path, and every method's highest free energy is on that same path, which needn't be the lowest by the other methods. These calculations missed their check against measurements. ωB97M-V's barriers are 13 kJ/mol (17%) off on average for molecules in water, and order 49 of 53 clearly different pairs rightly, but its differences are about as far off as the measured ones are large. Against films' etch rates it's 27 kJ/mol (30%) off for Si, Ge and their compounds, and 44 (54%) too low for metals' oxides. It orders only 24 of 35 clear pairs of films rightly, and wrongly makes nitride faster than silica in dilute HF, and Ge slower than Si in H₂O₂."], "members": [{"member": "Ge(OH)₃–SiH₃", "ωB97M-V": 140.9, "PBE0-D3(BJ)": 138.1, "r²SCAN-D4": 134.5, "LC-ωPBE-D3(BJ)": 160.1, "CCSD(T)": 152.6, "ωB97M-V in C-PCM": 125.6}, {"member": "Ge(SiH₃)(OH)₂–SiH₃", "ωB97M-V": 124.6, "PBE0-D3(BJ)": 122.4, "r²SCAN-D4": 118.3, "LC-ωPBE-D3(BJ)": 141.6, "CCSD(T)": 134.3, "ωB97M-V in C-PCM": 113.2}, {"member": "Ge(SiH₃)₂(OH)–SiH₃", "ωB97M-V": 142.2, "PBE0-D3(BJ)": 145.3, "r²SCAN-D4": 140.8, "LC-ωPBE-D3(BJ)": 160.3, "ωB97M-V in C-PCM": 136.0}, {"member": "Ge(SiH₃)₃–SiH₃", "ωB97M-V": 182.5, "PBE0-D3(BJ)": 190.3, "r²SCAN-D4": 185.3, "LC-ωPBE-D3(BJ)": 199.6, "ωB97M-V in C-PCM": 180.9}], "agreement": {"margin": 4.0, "all methods": {"on_each_member's_sign": {"agree": 4, "disagree": 0}, "on_each_pair's_order": {"agree": 5, "disagree": 0, "too_close_to_tell": 1}}, "PBE0-D3(BJ) against ωB97M-V": {"on_each_member's_sign": {"agree": 4, "disagree": 0}, "on_each_pair's_order": {"agree": 5, "disagree": 0, "too_close_to_tell": 1}, "mean_difference": 1.48, "mean_absolute_difference_as_percent_of_the_mean_size": 2.7, "mean_absolute_difference_in_changes_between_members_as_percent_of_their_mean_size": 21.2}, "r²SCAN-D4 against ωB97M-V": {"on_each_member's_sign": {"agree": 4, "disagree": 0}, "on_each_pair's_order": {"agree": 5, "disagree": 0, "too_close_to_tell": 1}, "mean_difference": -2.82, "mean_absolute_difference_as_percent_of_the_mean_size": 2.9, "mean_absolute_difference_in_changes_between_members_as_percent_of_their_mean_size": 18.6}, "LC-ωPBE-D3(BJ) against ωB97M-V": {"on_each_member's_sign": {"agree": 4, "disagree": 0}, "on_each_pair's_order": {"agree": 5, "disagree": 0, "too_close_to_tell": 1}, "mean_difference": 17.9, "mean_absolute_difference_as_percent_of_the_mean_size": 12.1, "mean_absolute_difference_in_changes_between_members_as_percent_of_their_mean_size": 4.3}, "ωB97M-V in C-PCM against ωB97M-V": {"on_each_member's_sign": {"agree": 4, "disagree": 0}, "on_each_pair's_order": {"agree": 5, "disagree": 0, "too_close_to_tell": 1}, "mean_difference": -8.62, "mean_absolute_difference_as_percent_of_the_mean_size": 5.8, "mean_absolute_difference_in_changes_between_members_as_percent_of_their_mean_size": 26.5}, "CCSD(T) against ωB97M-V": {"on_each_member's_sign": {"agree": 2, "disagree": 0}, "on_each_pair's_order": {"agree": 1, "disagree": 0}, "mean_difference": 10.7, "mean_absolute_difference_as_percent_of_the_mean_size": 8.1, "mean_absolute_difference_in_changes_between_members_as_percent_of_their_mean_size": 12.3}}}]}